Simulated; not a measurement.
{"property": "segregation of a dopant, solute or vacancy to a planar fault", "host": "ZnSe", "host_structure": "zinc-blende", "fault": "intrinsic stacking fault on (1 1 1)", "guest": "Fe on a site of Zn, at a charge of +1", "series": ["Guests on sites of Zn at the intrinsic stacking fault on (1 1 1) in zinc-blende ZnSe"], "definition": "A segregation energy is that of the cell with the guest at a site, less that with it at the reference, 12.7 Å from the fault's middle. A negative one means that the fault binds the guest. The cell has a uniform background of opposite charge, and no free carriers. The record is for this charge alone, which needn't be the stable one. The fault is polar: in r²SCAN an electron's potential energy steps by +0.013 eV across it, as the height rises towards the cation face. So a positive guest lies 0.013 eV higher anywhere below the fault, until free carriers screen the step. Its energies are shifted to count from the crystal on the other side, with the repeated cell's own field taken out. Every method takes r²SCAN's step, so they agree more than they otherwise would.", "method": "r²SCAN, with plane waves and PAW, in a fixed periodic cell of 192 sites, in which the faults lie 26 Å apart and the guest 13.9 Å from its images. The learned potential PET-MAD, which knows no charge, relaxed 20 starts, with the guest or its neighbours pushed off each site. r²SCAN relaxed every atom, from each ideal site, shaken and without symmetry. The plane waves faded out smoothly about a cutoff of 510 eV, with Gaussian smearing of 0.01 eV, and energies are taken to zero width. The k-mesh was 2×2×1, shifted off Γ. The DFT code's search for lower electronic states ran on each final structure, and included magnetic ones. HSE06 and PBEsol repeated the main sites as single points on r²SCAN's structures, at 390 and 390 eV. The structures were scaled by 0.994 for PBEsol, which brings the pure host to that functional's own volume. There is no spin–orbit coupling, and no vibration or temperature. Neighbours are listed out to 2.99 Å, or to 1.22 times the nearest one's distance if that is more.", "known_errors": "No segregation energy has been checked against a measurement. Wider or longer cells moved ten guests' energies by 0.003 eV (3%) on average, and at most by 0.019. A search with about three times the starts, and harder shakes, changed one of 32 cases drawn at random by over 0.01 eV: an interstitial H, by 0.08. None of those guests had a lone pair.", "segregation_energy_on_the_site_nearest_the_fault's_middle_eV": {"r2SCAN": -0.003, "HSE06": -0.003, "PBEsol": -0.002}, "agreement": "Every method is within 0.01 of zero.", "sites": [{"height_ang": 0.41, "segregation_energy_eV": {"r2SCAN": -0.003, "HSE06": -0.003, "PBEsol": -0.002}, "r2SCAN": {"without_the_guest": {"stacking": "hexagonal", "neighbours_ang": "4 Se at 2.457", "bader_charge_e": 0.84}, "neighbours_ang": "4 Se at 2.420", "move_off_the_site_ang": 0.0, "bader_charge_e": 1.13, "moment_muB": 3.78, "gap_on_a_mesh_that_misses_the_band_edges_eV": 0.72}}, {"height_ang": -2.87, "segregation_energy_eV": {"r2SCAN": 0.003, "HSE06": 0.006, "PBEsol": 0.0}, "r2SCAN": {"without_the_guest": {"stacking": "hexagonal", "neighbours_ang": "4 Se at 2.456", "bader_charge_e": 0.84}, "neighbours_ang": "1 Se at 2.414, 3 Se at 2.421", "move_off_the_site_ang": 0.01, "bader_charge_e": 1.12, "moment_muB": 3.77, "gap_on_a_mesh_that_misses_the_band_edges_eV": 0.72}}, {"height_ang": 3.69, "segregation_energy_eV": {"r2SCAN": 0.001}, "r2SCAN": {"without_the_guest": {"stacking": "cubic", "neighbours_ang": "4 Se at 2.454", "bader_charge_e": 0.84}, "neighbours_ang": "4 Se at 2.419", "move_off_the_site_ang": 0.01, "bader_charge_e": 1.13, "moment_muB": 3.78, "gap_on_a_mesh_that_misses_the_band_edges_eV": 0.71}}, {"height_ang": 10.23, "segregation_energy_eV": {"r2SCAN": 0.0}, "r2SCAN": {"without_the_guest": {"stacking": "cubic", "neighbours_ang": "4 Se at 2.454", "bader_charge_e": 0.84}, "neighbours_ang": "4 Se at 2.417", "move_off_the_site_ang": 0.0, "bader_charge_e": 1.12, "moment_muB": 3.77, "gap_on_a_mesh_that_misses_the_band_edges_eV": 0.69}}, {"height_ang": -12.69, "role": "the reference", "stands_at_eV": 0.013, "r2SCAN": {"without_the_guest": {"stacking": "cubic", "neighbours_ang": "4 Se at 2.454", "bader_charge_e": 0.84}, "neighbours_ang": "4 Se at 2.417", "move_off_the_site_ang": 0.0, "bader_charge_e": 1.12, "moment_muB": 3.77, "gap_on_a_mesh_that_misses_the_band_edges_eV": 0.68}}], "clean_fault_r2SCAN": {"energy_mJ_per_m2": 18.9, "expansion_along_the_normal_ang": 0.024, "volume_for_each_site_ang3": 22.77}, "perfect_crystal_r2SCAN": {"space_group": "F-43m (216)", "unstrained_cell_to_which_the_indices_refer": {"a_ang": 5.667, "b_ang": 5.667, "c_ang": 5.667, "alpha": 90.0, "beta": 90.0, "gamma": 90.0}, "bulk_modulus_at_fixed_shape_and_sites_GPa": 65, "unstrained_gap_eV": 1.88}, "structures_r2SCAN": {"about": "The atoms are those nearest the guest, in Å from it, with z along the fault's normal.", "cell_ang": [[12.021, -6.94, 0.0], [0.0, 13.88, 0.0], [0.0, 0.0, 26.197]], "at_a_height_of_0.41_ang": ["Fe 0.000 0.000 0.000", "Se 0.001 0.000 2.417", "Se -1.976 -1.141 -0.809", "Se 0.000 2.282 -0.809", "Se 1.977 -1.141 -0.809", "Zn -4.034 0.025 0.023", "Zn 2.039 3.482 0.023", "Zn 4.035 0.024 0.024", "Zn -1.996 -3.506 0.024", "Zn 1.997 -3.506 0.024", "Zn -2.038 3.482 0.023", "Zn -2.035 -1.175 3.295", "Zn 0.000 2.312 -3.322", "Zn 2.003 -1.156 -3.322", "Zn -2.002 -1.156 -3.322", "Zn 0.000 2.351 3.295", "Zn 2.037 -1.175 3.295", "Se 0.000 0.000 -4.115"], "at_the_reference": ["Fe 0.000 0.000 0.000", "Se 0.000 0.000 2.415", "Se 1.974 1.140 -0.807", "Se 0.000 -2.280 -0.807", "Se -1.974 1.140 -0.808", "Zn -4.033 -0.024 0.017", "Zn -1.996 3.505 0.017", "Zn 1.996 3.505 0.017", "Zn 4.034 -0.025 0.017", "Zn -2.038 -3.481 0.017", "Zn 2.038 -3.481 0.017", "Zn 1.996 1.152 -3.316", "Zn -2.037 -1.176 3.283", "Zn 2.037 -1.176 3.282", "Zn 0.000 -2.305 -3.316", "Zn 0.000 2.352 3.283", "Zn -1.996 1.152 -3.317"]}, "run_times": ["r²SCAN relaxation of the perfect crystal, in the DFT code (2 atoms): 9 s on 8 vCPUs (AMD EPYC).", "r²SCAN relaxation of a fault, with single points of it and of the perfect crystal, in the DFT code, 2 runs (16 to 28 atoms): 96 to 167 s each on 16 vCPUs (AMD EPYC).", "a search of a guest's sites and forms on the learned potential PET-MAD (192 atoms): 69 s on 16 vCPUs (Intel Xeon).", "r²SCAN runs of the wide cell without a guest, in the DFT code, 2 runs (192 atoms): 59 to 373 s each on 16 vCPUs (AMD EPYC, Intel Xeon).", "r²SCAN relaxation and single point of a guest at one site, in the DFT code, 5 runs (192 atoms): 931 to 2,045 s each on 16 vCPUs (AMD EPYC, Intel Xeon).", "HSE06 single points on r²SCAN's structures, in the DFT code (192 atoms): 137 s on one H100.", "PBEsol search for the perfect crystal's volume, in the DFT code (2 atoms): 4 s on 8 vCPUs (AMD EPYC).", "PBEsol single points on r²SCAN's structures, in the DFT code, 3 runs (192 atoms): 611 to 619 s each on 16 vCPUs (AMD EPYC 9755, Intel Xeon)."]}